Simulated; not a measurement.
{"formula": "Rb5PTe", "space_group": "P4/mmm", "property": "band gap", "method": {"name": "HSE06, without phonons or spin–orbit coupling, but for the values that name the coupling", "program": "dft", "known_error": "In our tests on 27 semiconductors to which it gave under 1 eV, HSE06 missed the measured gap by 0.2 eV on average."}, "notes": ["The change that spin–orbit coupling makes to the gap is from HSE06 made self-consistent with it."], "values": {"band_gap_eV": 0.71, "gap_type": "indirect", "valence_top_at": "M", "conduction_bottom_at": "Γ", "least_direct_gap_eV": 0.96, "least_direct_gap_at": "Γ", "band_gap_with_spin_orbit_eV": 0.71, "least_direct_gap_with_spin_orbit_eV": 0.96}, "structure": {"cell": {"a": 5.719, "c": 8.826}, "sites": [["Rb", "1a", 0, 0, 0], ["Rb", "4i", 0, 0.5, 0.295], ["P", "1b", 0, 0, 0.5], ["Te", "1c", 0.5, 0.5, 0]], "relaxed_in": "r²SCAN+rVV10", "starting_structure": "a guess, made by putting other elements into another crystal's structure, and relaxing or resizing it with learned potentials"}, "ground_state": {"method": "r²SCAN+rVV10", "program": "dft", "energy_above_hull_meV_per_atom": 0, "band_gap_eV": 0.45, "band_gap_with_spin_orbit_eV": 0.45, "magnetic_order": "none"}, "run_times": {"this_property": ["HSE06 single point with band energies, 2 runs (7 atoms): 14 s (75 k-points, bands at 6 k-points) and 15 s (18 k-points, bands at 1 k-point) on 16 vCPUs (Intel Xeon).", "HSE06+SOC single point with band energies (7 atoms, 18 k-points, bands at 1 k-point): 31 s on 16 vCPUs (Intel Xeon).", "Together these used 16 vCPU-minutes."]}}